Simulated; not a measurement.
{"material": "P2₁/c HfO₂(10-1) on R-3m RbTbSe₂(10-11)", "family": "junctions of semiconductors and insulators", "design": {"substrate": "RbTbSe2", "film": "HfO2", "fit": 1}, "method": "One abrupt interface between two stoichiometric slabs in vacuum, at 0 K, with the film strained to the substrate. Indices are on the axes of each space group's standard setting. Each crystal was relaxed beforehand in r²SCAN+rVV10 in VASP. The learned potential PET-MAD ranked its faces and endings, and with D3 chose the arrangement, and but for magnetic metals and some other magnets set the film's thinning and inner displacements and each slab's far face, which DFT holds as they are. r²SCAN+rVV10 in our DFT code (PAW, 480 eV, dipole correction) relaxed up to 6 Å on each side of the interface, and the same atoms of each slab alone, for up to three pairs of endings. The values are those of the pair with the highest work of separation less the cost of its two cuts, which is the potential's less what the bare slabs gain in DFT. Band edges are those of the unstrained bulk crystals in HSE06, plus any spin–orbit shift from r²SCAN in VASP, lined up by the atoms' potentials in each slab's middle, and followed to the interface along any field there.", "check_against_measurements": {"summary": "The valence offsets were compared with published measurements on 103 pairs, whatever face was measured, and the conduction offsets on 40, many of them derived from measured gaps. They were 0.91 and 0.93 eV off (root mean square). Half of the valence offsets were within 0.38 eV, but 19 missed by over 1 eV, and the worst by 3.9 eV. Sorted afterwards, those with a face that is said to be made neutral by a partly filled plane, or with a warning of a field, did no better than predicting no change, and those with a gap of over 6 eV were about 1.2 eV off. The work and the dipole are unchecked. About a fifth of the library was added after this comparison: most of its magnets, ordered alloys and semimetals, every crystal of over 24 atoms, and those with Pr, Nd or a noble gas.", "properties": {"valence offset": {"bar": "missed, with a mean error in a change of 0.92 eV, against a bar of 0.35 and 1.76 for predicting no change", "least_change_taken_as_resolved": "0.95 eV"}, "conduction offset": {"bar": "missed, with a mean error in a change of 0.70 eV, against a bar of 0.35 and 1.42 for predicting no change", "least_change_taken_as_resolved": "0.95 eV"}}}, "known_limit": "Where our DFT code holds a lanthanide's 4f shell in the core, it uses pslibrary's PAW files with an added f projector. That projector was set by agreement with VASP, so a repeat in VASP isn't wholly independent.", "warnings": ["The 4f electrons of Tb are held in the core, as for a trivalent atom, by pslibrary's PAW files with an added f projector that was set by agreement with VASP.", "Nothing tests how far the two crystals would react in time, or whether this interface could be grown. Other faces, endings or oxygen contents can give very different values."], "caution": "Some of these results are doubtful; see the notes after them.", "substrate": {"formula": "RbTbSe2", "space_group": "R-3m", "lattice_lengths_A": [4.215, 4.215, 23.7], "face": "(10-11)", "cells_in_the_ending": 2, "outer_planes_before_relaxing": "Rb, Se₂ at 0.8 Å, Tb₂ at 1.8 Å, Se₂ at 2.8 Å", "on_the_relaxed_bare_face": "each element's outermost atom lies at a depth of 0.0 Å for Rb, 1.0 Å for Se and 2.2 Å for Tb", "hse06_gap_eV": 2.54, "r2scan_rvv10_gap_without_spin_orbit_coupling_eV": 2.22, "spin_orbit_coupling_included": true, "bare_ionisation_energy_eV": 4.48, "bare_electron_affinity_eV": 1.95}, "film": {"formula": "HfO2", "space_group": "P2_1/c", "lattice_lengths_A": [5.093, 5.17, 5.267], "face": "(10-1)", "cells_in_the_ending": 1, "outer_planes_before_relaxing": "O, HfO at 0.7 Å, HfO at 1.1 Å, O₂ at 1.9 Å (the cut goes through a plane of O₂, and leaves it partly filled, with O)", "on_the_relaxed_bare_face": "each element's outermost atom lies at a depth of 0.0 Å for O and 0.9 Å for Hf", "note": "The lattice lengths are the unstrained crystal's, and the bare levels the strained film's.", "hse06_gap_eV": 5.67, "r2scan_rvv10_gap_without_spin_orbit_coupling_eV": 4.57, "spin_orbit_coupling_included": true, "bare_ionisation_energy_eV": 7.52, "bare_electron_affinity_eV": 1.86}, "fit": "2 cells of HfO₂(10-1) on 2 of RbTbSe₂(10-11), with [1-11] along [01-1-1], in 67.4 Å² and 160 atoms; the film is strained by −0.4% and −2.4% in the plane and +1.7% along its normal", "values": {"valence_offset_eV": -1.89, "conduction_offset_eV": 1.24, "work_of_separation_J_per_m2": 0.89, "shortest_distance_across_A": 2.25, "interface_dipole_eV": 1.15, "alignment": "straddling (type I), with the lower conduction edge in RbTbSe₂ and the higher valence edge in RbTbSe₂"}, "standard_errors": {}, "definitions": {"valence_offset_eV": "The film's valence edge less the substrate's.", "conduction_offset_eV": "The film's conduction edge less the substrate's.", "work_of_separation_J_per_m2": "The energy to part the interface into two relaxed slabs, with the film still strained.", "shortest_distance_across_A": "The shortest distance between an atom of the substrate and one of the film.", "interface_dipole_eV": "How far joining raises the film's levels against the substrate's, from where a common vacuum level puts them."}, "search": ["the learned potential PET-MAD, with D3's dispersion, relaxed 32 placings, and has a work of separation of 0.90 J/m² for this one", "RbTbSe₂(10-11) is made neutral by a partly filled outer plane, and ends, before relaxing and in 2 cells of its face, in Rb, Se₂ at 0.8 Å, Tb₂ at 1.8 Å, Se₂ at 2.8 Å", "HfO₂ ends, before relaxing and in one cell of its face, in O, HfO at 0.7 Å, HfO at 1.1 Å, O₂ at 1.9 Å (the cut goes through a plane of O₂, and leaves it partly filled, with O)", "the potential has no spin, and was given Y in place of Tb"], "other_endings": [], "bonding": "shortest distance across 2.25 Å (O–Tb, the film's atom first); contacts within 1.17 times their covalent radii and 0.7 Å of both atoms' shortest: O–Tb 1.5 per nm² at 2.25 Å, Hf–Se 3.0 per nm² at 2.70–2.84 Å, O–Rb 5.9 per nm² at 2.71–3.12 Å, Hf–Rb 1.5 per nm² at 3.37 Å", "structure": {"cell_A": [[-2.108, 7.993, 0.0], [-8.43, 0.0, 0.0], [0.0, 0.0, 53.76]], "symbols": "Rb Se Se Tb Tb Se Se Rb Rb Se Se Tb Tb Se Se Rb Rb Se Se Tb Tb Se Se Rb Rb Se Se Tb Tb Se Se Rb Rb Se Se Tb Tb Se Se Rb O Hf O O Hf O O Hf O O Hf O O Hf O O Hf O O Hf O O Hf O O Hf O O Hf O O Hf O O Hf O O Hf O O Hf O O Hf O O Hf O O Hf O O Hf O O Hf O O Hf O O Hf O O Hf O O Hf O O Hf O O Hf O O Hf O O Hf O O Hf O O Hf O O Hf O O Hf O O Hf O O Hf O O Hf O O Hf O O Hf O O Hf O O Hf O O Hf O O Hf O", "substrate_atoms": 40, "positions_from_the_learned_potential_A": [[-4.24, 5.52, 7.42], [-2.13, 7.86, 8.43], [-6.29, 7.92, 8.4], [-6.34, 1.26, 9.57], [-2.09, 1.31, 9.61], [-4.23, 3.2, 10.31], [-8.42, 3.13, 10.37], [-2.05, 5.7, 11.08], [-6.38, 5.72, 11.06], [-6.31, 0.28, 12.16], [-2.12, 0.28, 12.17], [-4.22, 2.09, 13.02], [-8.43, 2.07, 13.03], [-2.11, 3.78, 13.98], [-6.32, 3.78, 13.98], [-8.43, 6.33, 14.82], [-4.22, 6.33, 14.82], [-4.22, 0.88, 15.66], [-8.43, 0.88, 15.66], [-2.11, 2.61, 16.63], [-6.32, 2.61, 16.63], [-8.43, 4.34, 17.59], [-4.22, 4.34, 17.59], [-6.32, 6.88, 18.43], [-2.11, 6.88, 18.43], [-2.11, 1.43, 19.27], [-6.32, 1.43, 19.27], [-8.45, 3.12, 20.24], [-4.2, 3.14, 20.24], [-6.38, 4.9, 21.15], [-2.06, 4.87, 21.19], [-4.18, 7.4, 21.82], [-8.37, 7.3, 22.82], [-8.43, 1.9, 22.86], [-4.23, 1.96, 22.83], [-6.35, 3.69, 23.62], [-2.1, 3.73, 23.92], [-4.25, 5.42, 24.41], [-8.32, 4.86, 25.19], [-2.31, 0.56, 25.14], [-6.01, 3.06, 46.34], [-9.66, 6.28, 45.43], [-8.8, 4.29, 45.44], [-2.26, 2.41, 45.24], [-1.52, 0.41, 45.05], [-7.8, 0.09, 44.58], [-2.25, 5.34, 44.06], [-1.24, 3.49, 43.72], [-7.43, 3.17, 43.52], [-0.92, 1.47, 43.15], [-7.19, 1.13, 42.97], [-2.97, 3.39, 42.52], [-8.91, 4.72, 42.16], [-6.99, 4.17, 41.58], [-6.06, 2.18, 41.41], [-8.03, 0.4, 41.15], [-3.97, 2.39, 41.03], [-2.05, 1.79, 40.39], [-8.03, 3.13, 40.16], [-6.92, 1.47, 39.55], [-1.56, 5.08, 39.41], [-3.48, 3.42, 39.13], [-1.29, 3.04, 38.99], [-8.6, 1.37, 38.38], [-6.16, 2.72, 38.15], [-9.5, 6.07, 37.55], [-8.59, 4.09, 37.39], [-2.15, 2.33, 37.13], [-1.24, 0.35, 36.98], [-9.85, 7.7, 36.38], [-2.13, 5.05, 36.14], [-1.02, 3.39, 35.53], [-7.25, 3.01, 35.4], [-0.74, 1.34, 35.11], [-6.98, 0.96, 34.98], [-2.7, 3.29, 34.37], [-8.69, 4.64, 34.13], [-6.76, 4.0, 33.53], [-5.85, 2.01, 33.38], [-7.84, 0.25, 33.11], [-3.77, 2.26, 32.96], [-1.84, 1.63, 32.36], [-7.82, 2.97, 32.12], [-6.7, 1.31, 31.51], [-1.36, 4.92, 31.35], [-3.24, 3.26, 31.09], [-1.05, 2.86, 30.94], [-8.37, 1.23, 30.28], [-5.91, 2.64, 30.2], [-9.34, 5.91, 29.51], [-8.43, 3.96, 29.29], [-1.93, 2.21, 28.98], [-1.05, 0.2, 28.8], [-4.37, 3.47, 28.27], [-1.94, 4.94, 27.99], [-9.21, 3.24, 27.38], [-7.04, 2.86, 27.39], [-0.47, 1.25, 27.02], [-6.7, 0.89, 27.14], [-2.47, 3.31, 26.07], [-2.84, 7.06, 46.34], [-4.39, 2.28, 45.43], [-3.53, 0.29, 45.44], [-7.52, 6.4, 45.24], [-6.78, 4.41, 45.05], [-4.64, 4.09, 44.58], [-5.41, 1.34, 44.06], [-6.51, 7.49, 43.72], [-4.27, 7.16, 43.52], [-6.19, 5.46, 43.15], [-4.03, 5.12, 42.97], [-8.24, 7.39, 42.52], [-3.64, 0.72, 42.16], [-1.72, 0.17, 41.58], [-2.9, 6.18, 41.41], [-4.87, 4.4, 41.15], [-9.24, 6.39, 41.03], [-7.32, 5.78, 40.39], [-4.87, 7.13, 40.16], [-3.76, 5.46, 39.55], [-4.72, 1.09, 39.41], [-8.75, 7.41, 39.13], [-6.56, 7.03, 38.99], [-5.44, 5.37, 38.38], [-3.0, 6.71, 38.15], [-4.23, 2.08, 37.55], [-3.32, 0.09, 37.39], [-7.42, 6.33, 37.13], [-6.51, 4.34, 36.98], [-4.58, 3.7, 36.38], [-5.29, 1.06, 36.14], [-6.28, 7.38, 35.53], [-4.09, 7.0, 35.4], [-6.01, 5.33, 35.11], [-3.82, 4.95, 34.98], [-7.97, 7.29, 34.37], [-3.42, 0.64, 34.13], [-1.49, 0.0, 33.53], [-2.69, 6.01, 33.38], [-4.68, 4.25, 33.11], [-9.04, 6.26, 32.96], [-7.11, 5.62, 32.36], [-4.66, 6.97, 32.12], [-3.56, 5.32, 31.5], [-4.52, 0.92, 31.41], [-8.56, 7.25, 31.08], [-6.35, 6.88, 30.97], [-5.22, 5.25, 30.3], [-2.81, 6.56, 30.04], [-3.99, 1.96, 29.58], [-5.21, 7.98, 29.39], [-7.25, 6.17, 29.1], [-6.33, 4.15, 28.91], [-9.66, 7.49, 28.24], [-5.23, 0.81, 28.46], [-6.16, 7.15, 27.64], [-4.06, 6.96, 27.34], [-5.81, 5.22, 27.22], [-3.71, 4.86, 27.0], [-7.3, 7.94, 26.13]], "relaxed_positions_A": [[-4.24, 5.52, 7.42], [-2.13, 7.86, 8.43], [-6.29, 7.92, 8.4], [-6.34, 1.26, 9.57], [-2.09, 1.31, 9.61], [-4.23, 3.2, 10.31], [-8.42, 3.13, 10.37], [-2.05, 5.7, 11.08], [-6.38, 5.72, 11.06], [-6.31, 0.28, 12.16], [-2.12, 0.28, 12.17], [-4.22, 2.09, 13.02], [-8.43, 2.07, 13.03], [-2.11, 3.78, 13.98], [-6.32, 3.78, 13.98], [-8.43, 6.33, 14.82], [-4.22, 6.33, 14.82], [-4.22, 0.88, 15.66], [-8.43, 0.88, 15.66], [-2.11, 2.61, 16.63], [-6.32, 2.61, 16.63], [-8.43, 4.34, 17.59], [-4.22, 4.34, 17.59], [-6.32, 6.88, 18.43], [-2.11, 6.88, 18.43], [-2.11, 1.43, 19.27], [-6.32, 1.43, 19.27], [-8.45, 3.13, 20.22], [-4.2, 3.15, 20.22], [-6.37, 4.9, 21.17], [-2.06, 4.89, 21.19], [-4.19, 7.4, 21.82], [-8.37, 7.31, 22.81], [-8.44, 1.9, 22.89], [-4.24, 1.97, 22.86], [-6.35, 3.71, 23.64], [-2.1, 3.74, 23.9], [-4.25, 5.44, 24.42], [-8.34, 4.9, 25.23], [-2.29, 0.57, 25.14], [-6.01, 3.05, 46.33], [-9.67, 6.27, 45.41], [-8.8, 4.28, 45.43], [-2.26, 2.4, 45.23], [-1.52, 0.41, 45.03], [-7.81, 0.09, 44.57], [-2.26, 5.33, 44.05], [-1.24, 3.49, 43.71], [-7.43, 3.16, 43.51], [-0.93, 1.46, 43.14], [-7.19, 1.12, 42.96], [-2.97, 3.39, 42.51], [-8.91, 4.71, 42.15], [-6.99, 4.16, 41.57], [-6.07, 2.18, 41.4], [-8.04, 0.4, 41.14], [-3.97, 2.39, 41.01], [-2.05, 1.78, 40.38], [-8.04, 3.13, 40.14], [-6.92, 1.46, 39.54], [-1.57, 5.08, 39.4], [-3.49, 3.41, 39.12], [-1.29, 3.03, 38.98], [-8.61, 1.37, 38.37], [-6.16, 2.71, 38.14], [-9.5, 6.07, 37.54], [-8.59, 4.09, 37.38], [-2.15, 2.33, 37.12], [-1.24, 0.34, 36.96], [-9.85, 7.7, 36.36], [-2.14, 5.05, 36.13], [-1.02, 3.38, 35.52], [-7.26, 3.0, 35.38], [-0.75, 1.33, 35.1], [-6.98, 0.95, 34.96], [-2.7, 3.28, 34.35], [-8.69, 4.63, 34.12], [-6.76, 3.99, 33.52], [-5.85, 2.01, 33.36], [-7.84, 0.25, 33.1], [-3.77, 2.26, 32.94], [-1.84, 1.62, 32.35], [-7.83, 2.97, 32.11], [-6.7, 1.3, 31.49], [-1.36, 4.91, 31.35], [-3.25, 3.26, 31.08], [-1.05, 2.85, 30.92], [-8.36, 1.23, 30.26], [-5.9, 2.65, 30.21], [-9.33, 5.9, 29.5], [-8.42, 3.95, 29.28], [-1.94, 2.2, 28.98], [-1.05, 0.2, 28.8], [-4.37, 3.45, 28.26], [-1.95, 4.92, 28.02], [-9.21, 3.24, 27.36], [-7.03, 2.85, 27.38], [-0.46, 1.25, 27.03], [-6.69, 0.88, 27.14], [-2.47, 3.31, 26.08], [-2.85, 7.05, 46.33], [-4.4, 2.28, 45.41], [-3.53, 0.29, 45.43], [-7.53, 6.4, 45.23], [-6.79, 4.4, 45.03], [-4.64, 4.09, 44.57], [-5.42, 1.33, 44.05], [-6.51, 7.49, 43.71], [-4.27, 7.16, 43.51], [-6.2, 5.46, 43.14], [-4.03, 5.12, 42.96], [-8.24, 7.38, 42.51], [-3.64, 0.72, 42.15], [-1.72, 0.17, 41.57], [-2.91, 6.17, 41.4], [-4.88, 4.4, 41.14], [-9.24, 6.39, 41.01], [-7.32, 5.78, 40.38], [-4.88, 7.13, 40.14], [-3.76, 5.46, 39.54], [-4.73, 1.08, 39.4], [-8.76, 7.41, 39.12], [-6.56, 7.03, 38.98], [-5.44, 5.36, 38.37], [-3.0, 6.71, 38.14], [-4.23, 2.07, 37.54], [-3.32, 0.09, 37.38], [-7.42, 6.32, 37.12], [-6.51, 4.34, 36.96], [-4.58, 3.7, 36.36], [-5.3, 1.05, 36.13], [-6.29, 7.38, 35.52], [-4.09, 7.0, 35.38], [-6.02, 5.33, 35.1], [-3.82, 4.95, 34.96], [-7.97, 7.28, 34.35], [-3.42, 0.63, 34.12], [-1.49, -0.0, 33.52], [-2.69, 6.0, 33.36], [-4.68, 4.25, 33.1], [-9.04, 6.26, 32.94], [-7.11, 5.62, 32.35], [-4.67, 6.97, 32.11], [-3.56, 5.32, 31.48], [-4.51, 0.91, 31.41], [-8.55, 7.24, 31.07], [-6.35, 6.87, 30.96], [-5.21, 5.24, 30.29], [-2.8, 6.57, 30.06], [-3.99, 1.95, 29.58], [-5.21, 7.97, 29.38], [-7.25, 6.16, 29.09], [-6.33, 4.14, 28.89], [-9.65, 7.47, 28.23], [-5.25, 0.79, 28.48], [-6.15, 7.14, 27.63], [-4.05, 6.95, 27.34], [-5.79, 5.21, 27.22], [-3.7, 4.85, 27.0], [-7.28, 7.94, 26.14]], "largest_force_eV_per_A": 0.009}, "notes_on_the_results": {"warnings": ["RbTbSe₂'s bare levels, and so the dipole, are those of its partly filled plane, and may be far from a real surface's. So may the line-up, where the crystals hardly bond.", "HfO₂'s bare levels, and so the dipole, are those of its partly filled plane, and may be far from a real surface's. So may the line-up, where the crystals hardly bond.", "The joined cell has rearranged, moving an atom of Rb in RbTbSe₂ by 2.1 Å, and another search could end elsewhere.", "Alone, the slab of RbTbSe₂ has rearranged, moving an atom of Rb by 4.2 Å. Its bare levels are that slab's, and the work is measured against it."]}, "run_times": ["structure search with the learned potential PET-MAD and D3 (160 atoms): 365 s on 16 vCPUs (AMD EPYC).", "r²SCAN+rVV10 potentials and edges of a bulk crystal in our DFT code, 2 runs (4 to 12 atoms): 6 to 13 s each on 16 vCPUs (AMD EPYC).", "HSE06 band edges of a bulk crystal in our DFT code (4 atoms): 34 s on 16 vCPUs (AMD EPYC).", "HSE06 band edges of a bulk crystal in our DFT code (12 atoms): 9 s on 16 vCPUs (AMD EPYC).", "r²SCAN+rVV10 relaxation of a slab in our DFT code, 3 runs (40 to 160 atoms): 52 to 592 s each on 16 vCPUs (Intel Xeon).", "r²SCAN+rVV10 single point of a slab in our DFT code, 3 runs (40 to 160 atoms): 60 to 578 s each on 16 vCPUs (Intel Xeon)."]}